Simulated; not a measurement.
{"formula": "Pd7InBi2", "space_group": "I4/mmm", "property": "orbital make-up of the electronic states", "method": {"name": "r²SCAN, with Löwdin's projections of the states", "program": "our DFT code", "known_error": "In our tests on 61 crystals, our DFT code and VASP agreed within 0.05 eV on a centre and 1 point on a share nine times in ten, but another choice of orbitals often changes a share by 10 to 60% of itself, and typically moves a centre by 0.1 eV, or by 0.3 for an early metal's d and 0.7 for a metal's p."}, "notes": ["Our DFT code projects the states on free atoms' orbitals, made orthogonal by Löwdin's method, and our own script averages over energy, so counts and shares are approximate.", "A shell's centre is the mean energy of the middle 80% of its filled states, over all its element's atoms, and its marks are the means around their 10% and 90% points. Its count includes its share of the bonds, so a formally empty shell has one too.", "Energies are from the Fermi level, and states are counted down to −12 eV, or −17 for In 5s, In 5p, Bi 6s and Bi 6p. A shell may have gaps between its marks, so its centre is a mean and needn't be a level. Weight in a distant band can pull a mark far out, and the centre too.", "Densities of states are of both spins, and are converged to about 5%, except beside narrow peaks and in dips. Those at the Fermi level are averaged over about 0.1 eV, so beside a steep edge they take in its tail.", "The rest of the states lies in shells that aren't named, such as most elements' outer s, or in no orbital, as between the atoms. Most metals' empty p shells aren't projected on, so their neighbours' counts and shares take in part of that weight.", "These states are calculated without spin–orbit coupling, which would split Bi 6p and In 5p."], "structure": {"cell": {"a": 4.004, "c": 23.425}, "sites": [["Pd", "2a", 0, 0, 0], ["Pd", "4d", 0, 0.5, 0.25], ["Pd", "8g", 0, 0.5, 0.0849], ["In", "2b", 0, 0, 0.5], ["Bi", "4e", 0, 0, 0.1664]], "relaxed_in": "r²SCAN", "starting_structure": "a guess, made by putting other elements into a known structure and scaling its cell"}, "values": {"filled_shells": {"Pd 4d": {"electrons_per_atom": 9.4, "centre_eV": -2.77, "lower_mark_eV": -4.5, "upper_mark_eV": -1.3}, "In 5s": {"electrons_per_atom": 1.1, "centre_eV": -6.13, "lower_mark_eV": -7.8, "upper_mark_eV": -0.8}, "In 5p": {"electrons_per_atom": 1.9, "centre_eV": -3.74, "lower_mark_eV": -5.6, "upper_mark_eV": -1.0}, "Bi 6s": {"electrons_per_atom": 1.7, "centre_eV": -11.46, "lower_mark_eV": -12.1, "upper_mark_eV": -5.2}, "Bi 6p": {"electrons_per_atom": 3.1, "centre_eV": -3.64, "lower_mark_eV": -5.3, "upper_mark_eV": -0.6}}, "states_at_the_fermi_level_per_eV_per_atom": 0.27, "mean_states_per_eV_per_atom_in_ranges_from_the_fermi_level": {"−1.5 to 0 eV": 0.75, "−0.3 to 0 eV": 0.31, "0 to 0.3 eV": 0.24, "0 to 1.5 eV": 0.38}, "shares_at_the_fermi_level_percent": {"Pd 4d": 41, "Bi 6p": 31, "In 5p": 10, "In 5s": 4, "Bi 6s": 3, "the rest": 12}, "states_at_the_fermi_level_per_eV_per_atom_of_its_element": {"Pd 4d": 0.16, "In 5s": 0.11, "In 5p": 0.26, "Bi 6s": 0.036, "Bi 6p": 0.41}}, "ground_state": {"method": "r²SCAN", "program": "our DFT code", "energy_above_hull_meV_per_atom": 52, "magnetic_order": "none"}, "notes_on_the_results": {"notes": ["Within 1.5 eV of the Fermi level the density of states, per eV and atom and averaged over about 0.1 eV, is highest (1.69) at the lower end of that range. Within 1.5 eV of the Fermi level it is lowest (0.23) at +0.25 eV."]}, "run_times": {"this_property": ["Our DFT code, r²SCAN single point with density of states (10 atoms, 9×9×9 k-mesh, 17×17×17 k-mesh for the density of states): 38 s on 16 vCPUs (AMD EPYC)."]}}